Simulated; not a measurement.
{"property": "segregation of a dopant, solute or vacancy to a planar fault", "host": "IrAl", "host_structure": "B2", "fault": "antiphase boundary on (1 1 0), with a shift of 1/2[1 -1 1]", "guest": "Sc on a site of Al", "series": ["Guests on sites of Al at the antiphase boundary on (1 1 0), with a shift of 1/2[1 -1 1] in B2 IrAl"], "definition": "A segregation energy is that of the cell with the guest at a site, less that with it at the reference, 11.7 Å from the fault's middle. A negative one means that the fault binds the guest. As the clean fault relaxed, its two sides moved 0.7 Å sideways from the ideal structure's.", "method": "r²SCAN, with plane waves and PAW, in a fixed periodic cell of 132 sites, in which the faults lie 23 Å apart and the guest 8.5 Å from its images. The learned potential PET-MAD, which knows no charge, relaxed 15 starts, with the guest or its neighbours pushed off each site. r²SCAN relaxed every atom, from each ideal site, keeping each start's symmetry. The plane waves faded out smoothly about a cutoff of 570 eV, with Gaussian smearing of 0.2 eV, and energies are taken to zero width. It was relaxed on 3×3×1 k-points, and its energy is on 9×8×2. The DFT code's search for lower electronic states ran on each final structure, on the coarser mesh, and included magnetic ones. PBEsol and RPBE repeated the main sites as single points on r²SCAN's structures, at 330 and 330 eV. The structures were scaled by 0.999 for PBEsol and 1.013 for RPBE, which brings the pure host to that functional's own volume. There is no spin–orbit coupling, and no vibration or temperature. Neighbours are listed out to 3.16 Å, or to 1.22 times the nearest one's distance if that is more.", "known_errors": "These segregation energies haven't been checked against measurements. Wider or longer cells, or denser k-meshes, moved the energies of ten substitutional solutes in nonmagnetic elemental metals by 0.005 eV (5%) on average, and at most by 0.02. Larger cells weren't tried in compounds. A search with three times the starts and no symmetry changed one of 13 cases drawn at random, none of them an interstitial, by over 0.01 eV. That was Ni in TiN, by 0.06, which can leave its site in several directions. A metal's expansion is an estimate, corrected by the finer mesh's stress and a guessed stiffness, and can differ by 0.05 Å from its relaxed structure's.", "segregation_energy_on_the_site_nearest_the_fault's_middle_eV": {"r2SCAN": 0.072, "PBEsol": 0.117, "RPBE": 0.092}, "agreement": "The methods agree on the sign. They span 0.045, or 48% of their mean size.", "sites": [{"height_ang": 1.06, "segregation_energy_eV": {"r2SCAN": 0.072, "PBEsol": 0.117, "RPBE": 0.092}, "r2SCAN": {"without_the_guest": {"neighbours_ang": "1 Ir at 2.554, 2 Ir at 2.563, 2 Ir at 2.625, 2 Ir at 2.670, 2 Al at 2.826, 1 Al at 2.950, 2 Al at 2.994, 1 Al at 3.061", "bader_charge_e": 2.23}, "neighbours_ang": "1 Ir at 2.620, 2 Ir at 2.627, 2 Ir at 2.697, 2 Ir at 2.734, 2 Al at 2.862, 1 Al at 2.978, 2 Al at 3.001, 1 Al at 3.061", "move_off_the_site_ang": 0.03, "bader_charge_e": 1.59, "segregation_on_the_coarser_mesh_eV": 0.074}}, {"height_ang": 3.19, "segregation_energy_eV": {"r2SCAN": 0.114, "PBEsol": 0.122, "RPBE": 0.113}, "r2SCAN": {"without_the_guest": {"neighbours_ang": "2 Ir at 2.535, 2 Ir at 2.590, 2 Ir at 2.597, 2 Ir at 2.641, 1 Al at 2.950, 2 Al at 2.994, 1 Al at 2.999, 1 Al at 3.018, 1 Al at 3.061", "bader_charge_e": 2.32}, "neighbours_ang": "2 Ir at 2.625, 4 Ir at 2.650, 2 Ir at 2.698, 1 Al at 2.963, 3 Al at 2.996, 1 Al at 3.026, 1 Al at 3.057", "move_off_the_site_ang": 0.0, "bader_charge_e": 1.59, "segregation_on_the_coarser_mesh_eV": 0.101}}, {"height_ang": 5.33, "segregation_energy_eV": {"r2SCAN": 0.081}, "r2SCAN": {"without_the_guest": {"neighbours_ang": "2 Ir at 2.547, 4 Ir at 2.593, 2 Ir at 2.616, 3 Al at 2.993, 1 Al at 2.999, 1 Al at 3.005, 1 Al at 3.018", "bader_charge_e": 2.33}, "neighbours_ang": "2 Ir at 2.620, 4 Ir at 2.648, 2 Ir at 2.675, 3 Al at 2.996, 2 Al at 3.010, 1 Al at 3.026", "move_off_the_site_ang": 0.01, "bader_charge_e": 1.59, "segregation_on_the_coarser_mesh_eV": 0.079}}, {"height_ang": 9.57, "segregation_energy_eV": {"r2SCAN": 0.008}, "r2SCAN": {"without_the_guest": {"neighbours_ang": "2 Ir at 2.579, 6 Ir at 2.593, 4 Al at 2.994, 2 Al at 3.000", "bader_charge_e": 2.33}, "neighbours_ang": "2 Ir at 2.641, 4 Ir at 2.647, 2 Ir at 2.657, 2 Al at 2.997, 3 Al at 3.005, 1 Al at 3.011", "move_off_the_site_ang": 0.0, "bader_charge_e": 1.59, "segregation_on_the_coarser_mesh_eV": 0.01}}, {"height_ang": 11.69, "role": "the reference", "stands_at_eV": 0.0, "r2SCAN": {"without_the_guest": {"neighbours_ang": "4 Ir at 2.588, 4 Ir at 2.593, 4 Al at 2.993, 2 Al at 2.998", "bader_charge_e": 2.33}, "neighbours_ang": "8 Ir at 2.649, 2 Al at 2.997, 4 Al at 3.006", "move_off_the_site_ang": 0.0, "bader_charge_e": 1.59}}], "relaxation_volume_at_the_reference_from_the_cell's_pressure_r2SCAN_ang3": 5.7, "clean_fault_r2SCAN": {"energy_mJ_per_m2": 576, "expansion_along_the_normal_ang": 0.19, "volume_for_each_site_ang3": 13.52}, "perfect_crystal_r2SCAN": {"space_group": "Pm-3m (221)", "unstrained_cell_to_which_the_indices_refer": {"a_ang": 2.994, "b_ang": 2.994, "c_ang": 2.994, "alpha": 90.0, "beta": 90.0, "gamma": 90.0}, "bulk_modulus_at_fixed_shape_and_sites_GPa": 250}, "structures_r2SCAN": {"about": "The atoms are those nearest the guest, in Å from it, with z along the fault's normal.", "cell_ang": [[0.0, 8.467, 0.0], [-8.981, 0.0, 0.0], [-1.497, 0.723, 23.471]], "at_a_height_of_1.06_ang": ["Sc 0.000 0.000 0.000", "Ir -0.001 1.166 -2.346", "Ir -1.550 -2.117 0.110", "Ir 1.552 -2.118 0.108", "Ir -1.539 2.213 0.102", "Ir 1.541 2.212 0.103", "Ir -1.521 -0.060 2.271", "Ir 1.524 -0.059 2.270", "Al 1.528 -0.948 -2.225", "Al -1.530 -0.948 -2.224", "Al 0.001 2.058 2.153", "Al -3.000 0.013 0.033", "Al 3.002 0.013 0.032", "Al 0.001 -2.180 2.148", "Ir 0.000 -3.069 -2.274", "Ir 2.976 1.153 -2.262", "Ir -2.978 1.153 -2.262", "Al 0.001 -4.216 0.030", "Al -2.996 2.056 2.172", "Al 2.998 2.056 2.172", "Al 1.495 3.318 -2.193", "Al -1.497 3.318 -2.193", "Al 2.999 -2.183 2.178", "Al -2.997 -2.183 2.179", "Al 0.001 -0.079 4.305", "Ir -0.001 -0.849 -4.412", "Al 1.508 1.276 -4.342", "Al -1.509 1.276 -4.342"], "at_the_reference": ["Sc 0.000 0.000 0.000", "Ir 1.529 -2.161 0.000", "Ir 1.529 2.161 0.000", "Ir -1.529 -2.161 0.000", "Ir -1.529 2.161 0.000", "Ir 1.528 -0.002 2.164", "Ir -1.528 0.002 -2.164", "Ir -1.529 -0.002 2.164", "Ir 1.529 0.002 -2.164", "Al 2.997 0.000 0.000", "Al -2.997 0.000 0.000", "Al 0.001 -2.118 -2.131", "Al -0.001 2.118 2.131", "Al -0.001 -2.123 2.130", "Al 0.001 2.123 -2.130", "Al 0.000 4.234 0.000", "Al 2.996 2.117 2.130", "Al -2.996 -2.117 -2.130", "Al 2.998 -2.117 -2.130", "Al -2.998 2.117 2.130", "Al 2.996 -2.122 2.130", "Al -2.996 2.122 -2.130", "Al 2.997 2.122 -2.130", "Al -2.997 -2.122 2.130", "Al -0.001 -0.007 4.258", "Al 0.001 0.007 -4.258"]}, "run_times": ["r²SCAN relaxation of the perfect crystal, in the DFT code (2 atoms): 17 s on 8 vCPUs (AMD EPYC).", "a search of a boundary's structures on the learned potential PET-MAD (22 atoms): 32 s on 16 vCPUs (AMD EPYC).", "r²SCAN relaxation of a fault, with single points of it and of the perfect crystal, in the DFT code (22 atoms): 722 s on 16 vCPUs (AMD EPYC).", "a search of a guest's sites and forms on the learned potential PET-MAD (132 atoms): 42 s on 16 vCPUs (AMD EPYC).", "r²SCAN runs of the wide cell without a guest, in the DFT code, 2 runs (132 atoms): 489 to 1,190 s each on 16 vCPUs (Intel Xeon, Intel Xeon Platinum 8488C).", "r²SCAN relaxation and single point of a guest at one site, in the DFT code, 4 runs (132 atoms): 863 to 1,619 s each on 32 vCPUs (AMD EPYC, AMD EPYC 9755, Intel Xeon).", "r²SCAN relaxation and single point of a guest at one site, in the DFT code (132 atoms): 3,923 s on 16 vCPUs (Intel Xeon).", "PBEsol search for the perfect crystal's volume, in the DFT code (2 atoms): 5 s on 8 vCPUs (AMD EPYC).", "PBEsol single points on r²SCAN's structures, in the DFT code, 3 runs (132 atoms): 618 to 1,469 s each on 16 vCPUs (AMD EPYC 9755, Intel Xeon, Intel Xeon 6975P-C).", "RPBE search for the perfect crystal's volume, in the DFT code (2 atoms): 6 s on 8 vCPUs (AMD EPYC).", "RPBE single points on r²SCAN's structures, in the DFT code, 3 runs (132 atoms): 368 to 645 s each on 16 vCPUs (AMD EPYC, Intel Xeon)."]}